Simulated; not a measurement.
{"formula": "Hf4VBi2", "space_group": "I4/mcm", "property": "magnetic ground state among collinear orders", "method": {"name": "r²SCAN", "program": "dft", "known_error": "On metals of V to Ni other than oxides and halides in our tests, it told rightly whether a magnet has a net moment or is an antiferromagnet in 82 of 96, made strong magnets' net moments 14% too large on average, and gave moments to 13 of 22 that have no magnetic order. Its competing phases and elements may have used any of our builds. Put on one zero, their energies agreed within 0.13 meV per atom in nine of ten, but about one magnetic run in fifty ended in another state."}, "notes": ["The values leave out spin–orbit coupling."], "structure": {"cell": {"a": 11.05, "c": 5.454}, "sites": [["Hf", "16k", 0.0813, 0.1954, 0], ["V", "4a", 0, 0, 0.25], ["Bi", "8h", 0.1401, 0.6401, 0]], "relaxed_in": "r²SCAN", "starting_structure": "a guess, made by putting other elements into another crystal's structure, and relaxing or resizing it with learned potentials"}, "values": {"magnetic_order": "none", "kind_of_order_is_decided_in_this_method": true, "net_moment_μB_per_formula_unit": 0.0}, "ground_state": {"method": "r²SCAN", "program": "dft", "energy_above_hull_meV_per_atom": 0}, "notes_on_the_results": {"notes": ["No lower state came from starting with parallel or opposed spins."]}}